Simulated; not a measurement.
{"property": "local vibrational modes of a defect", "host": "Hf₀.₅Zr₀.₅O₂ in hafnia's polar orthorhombic form, with Hf and Zr in alternate (001) planes", "formula": "HfZrO4", "defect": "Al on a site of Zr paired with Si on a site of Hf", "symbol": "Al_Zr–Si_Hf", "charge": "-1", "space_group_of_the_host": "Pc", "series": ["Local modes of Si on a site of Hf paired with another defect, in Hf₀.₅Zr₀.₅O₂ in hafnia's polar orthorhombic form, with Hf and Zr in alternate (001) planes", "Local modes of Al_Zr–Si_Hf in Hf₀.₅Zr₀.₅O₂ in hafnia's polar orthorhombic form, with Hf and Zr in alternate (001) planes, by charge", "Local modes of Al_Zr–Si_Hf(-1) across hosts"], "method": "Every value is calculated by DFT, and not measured, in the plane-wave PAW program VASP 6.6.1, and is in the meta-GGA r²SCAN unless it's under another method's name. The cell has 144 sites, on the lattice of r²SCAN in our DFT code, with one mean-value k-point, a cutoff of 500 eV and the PAW files Al, Hf_sv_GW, O_GW_new, Si and Zr_sv_GW. Its charge has a uniform background, and its forces no correction for that. Each run began with a rough one in PBEsol, from neutral atoms, whose mismatch in charge can set off a BRMIX warning there. The form and spin that it starts from were the lowest at this charge in HSE06, in a search of many sites, shapes and spins in our DFT code, on an earlier build, in which this charge is stable for some Fermi levels. That leaves out states whose carrier spreads into the host's bands. Such a search misses a lower form in about 4% of cases. r²SCAN relaxed that start, and moved the light atom (Si#1) by ±0.02 Å along three axes. The other force constants began as the perfect supercell's in r²SCAN, with guessed springs for new bonds. Those that a local mode needs were then calculated, by further moves along it, until at least 95% of it lay along calculated moves. That analysis is by our own code. To compare methods, r²SCAN, the screened hybrid HSE06 and the GGAs PBEsol and RPBE were each set to relax the defect in a cell of 96 sites with one k-point, and to move one light atom there along its stiffest axis. All keep that one lattice. Each method's own would change its values. There is no dispersion term, spin–orbit coupling, temperature or zero-point expansion of the lattice.", "lab_check": "For modes of heavier atoms, r²SCAN passed a check against 45 measured lines in semiconductors, with none in an oxide. It found no mode for one. Its harmonic values of the rest were 2.0% off on average and 9% at worst, and its changes between defects in one host were 8% off, with the right sign in 269 of the 270 that were over 3%. HSE06 was about 2% off, and PBEsol and RPBE 3 to 4% too low. Over both H and heavier atoms, 45 isotope shifts were 4.6% off. Most of the measured lines were read in abstracts, reviews and tables, and no mode in a gap of the host's bands was among them.", "known_error": "Most defects' modes in such crystals differ by under 3% between this cell and a smaller one. But among those for which the smaller was given up, as here, they differed by up to 15%, and no cell larger than this one was tried. Harder PAW files at 950 eV changed 115 defects' modes by 0.5% on average and 7% at most. Moving every atom changed three defects' by at most 0.2%. A mode near a band's edge can count as local in one cell and not in another, and one can be missed if it's weakly localised, above all in a gap, or if it lies mostly on a displaced neighbour. Under 1,000 cm⁻¹ HSE06's values, which come from its forces, are now and then rough. ", "definitions": "A local mode here lies outside the perfect crystal's phonon bands (over 1% above their top, or in a gap and 2.5% clear of them), and has at least 30% of its kinetic energy on the light atoms and their neighbours. The defect's other atoms may have modes of their own, which are given apart, and only where they were calculated and lie over 2% above the bands. The point group is that of the atoms within about 3 Å of the defect, to 0.05 Å. Modes that it makes degenerate are given as one, at their mean, since the cell's shape and its k-points can split them, and can lower the point group too. Wavenumbers are harmonic unless they're called anharmonic, and are for each element's commonest isotope. Whether a mode shows in infrared absorption or Raman scattering isn't calculated. A light atom's force constants and own wavenumbers are with every other atom held, along its three principal axes, and aren't lines of a spectrum. Its quartiles are those of the wavenumbers among which its kinetic energy along that axis is shared once all atoms move. Inside the host's bands these are rough, since they rest mostly on the perfect crystal's force constants, and are no sharp lines. A small v is a vacancy.", "notes": ["A smaller cell, of 96 sites, was tried first and given up. A light atom's bond came out 1.5% off the search's."], "structure_in_r²SCAN": {"shape": "One Al lies on a 7-fold site of Zr, with 6 O at 1.91 to 2.09 Å. One Si lies on a 7-fold site of Hf, with 5 O at 1.72 to 1.86 Å. Those two atoms are 4.26 Å apart.", "point_group": "C1", "atoms_Å": {"Si#1": "0.000 0.000 0.000", "O#2": "-0.995 -1.210 -0.712", "O#3": "-1.136 1.137 0.752", "O#4": "0.355 -0.773 1.562", "O#5": "0.576 1.201 -1.221", "O#6": "1.513 -0.860 -0.668", "Al#7": "-3.325 0.029 2.663"}, "largest_force_left_eV/Å": 0.006}, "electrons_in_r²SCAN": {"net_spin_μB": 0, "least_gap_within_one_spin_at_the_k_point_eV": 4.51, "energies_of_other_net_spins_above_it_unrelaxed_with_96_sites_and_one_k_point_eV": {"2 μB": 4.63}}, "top_of_the_host's_phonon_bands_in_r²SCAN": "784 cm⁻¹, from the force constants of a perfect cell of 144 sites. Those lack the long-range field of the longest longitudinal optical waves, which may lie higher, or in a gap. Without that field a gap among the optical bands can also close, and a mode in it then isn't listed.", "local_modes": "In r²SCAN none was found about Si#1, whose motion is shared among the host's own modes, or only weakly localised.", "light_atoms_in_r²SCAN": [{"atom": "Si#1", "neighbours_Å": {"O#2": 1.721, "O#3": 1.774, "O#4": 1.779, "O#5": 1.807, "O#6": 1.864}, "principal_axes": [{"axis": "-0.17 -0.70 0.70", "force_constant_eV/Å²": 24.4, "own_wavenumber_cm⁻¹": 487, "quartiles_cm⁻¹": [350, 480, 570]}, {"axis": "0.35 0.62 0.70", "force_constant_eV/Å²": 23.9, "own_wavenumber_cm⁻¹": 482, "quartiles_cm⁻¹": [260, 450, 600]}, {"axis": "0.92 -0.37 -0.14", "force_constant_eV/Å²": 20.1, "own_wavenumber_cm⁻¹": 442, "quartiles_cm⁻¹": [330, 420, 530]}]}], "own_wavenumber_of_Si#1_along_its_stiffest_axis": {"by_method_with_96_sites_and_one_k_point_cm⁻¹": {"r²SCAN": 505, "HSE06": 520, "PBEsol": 487, "RPBE": 471}, "methods'_range_as_%_of_their_mean": 9.8}, "bonds_by_method_with_96_sites_and_one_k_point_Å": {"mean from Si#1 to O#2, O#3 and O#4": {"r²SCAN": 1.753, "HSE06": 1.751, "PBEsol": 1.769, "RPBE": 1.77}}, "host_crystal": {"primitive_cell_Å": ["0.0000 5.0511 0.0000", "-0.0077 0.0000 5.0781", "5.2654 0.0000 -0.0080"], "supercell_matrices": {"144 sites": [[-2, 1, -1], [1, -2, -1], [-1, -2, 1]], "96 sites": [[0, 0, 2], [1, 2, 0], [-2, 0, 1]]}}, "run_times": ["r²SCAN relaxation, force constants and local modes, in VASP, in the small cell (96 atoms): 4,726 s on 16 vCPUs (AMD EPYC).", "r²SCAN relaxation, force constants and local modes, in VASP, in the main cell (144 atoms): 3,610 s on 16 vCPUs (AMD EPYC).", "r²SCAN relaxation and displacements, in VASP, in the small cell (96 atoms): 3,640 s on 16 vCPUs (AMD EPYC).", "HSE06 relaxation and displacements, in VASP, in the small cell (96 atoms): 8,475 s on 32 vCPUs (AMD EPYC).", "PBEsol relaxation and displacements, in VASP, in the small cell (96 atoms): 1,486 s on 16 vCPUs (AMD EPYC).", "RPBE relaxation and displacements, in VASP, in the small cell (96 atoms): 1,613 s on 16 vCPUs (AMD EPYC).", "r²SCAN single point at another spin, in VASP, in the small cell (96 atoms): 621 s on 16 vCPUs (AMD EPYC)."]}